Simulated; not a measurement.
{"formula": "RaSr5Te6", "space_group": "C2/m", "property": "Bader charges", "method": {"name": "r²SCAN+rVV10, with Bader's analysis of the density", "program": "our DFT code", "known_error": "In our tests on over 100 crystals, our DFT code's and VASP's mean charges of an element differed by 0.01 e in the median, and by about 0.3 e at most, in perchlorates, where our DFT code's match a calculation with all the electrons."}, "notes": ["A Bader charge is not an oxidation state: in a salt it's usually smaller, and in an alloy it also counts how the atoms share the space.", "Our own script averages the atoms' charges, and gives any maximum of the density on a bond between two like atoms of a non-metal or metalloid to those atoms.", "The values leave out spin–orbit coupling.", "The remaining notes are on the crystal's structure and ground state.", "Nearly all the compounds of Ra from which the hull is built are copies of like elements' compounds, so a missing competing phase is likelier than usual.", "The gap in r²SCAN+rVV10 is typically 20 to 30% too narrow, by our tests.", "With spin–orbit coupling a gap in r²SCAN+rVV10 is usually too narrow, so it needn't be nearer the real one than the gap without."], "values": {"mean_charges_e": {"Ra": 1.42, "Sr": 1.49, "Te": -1.48}, "mean_basin_volumes_Å3": {"Ra": 32.3, "Sr": 21.0, "Te": 54.5}}, "structure": {"cell": {"a": 8.288, "b": 14.352, "c": 8.283, "beta": 109.53}, "sites": [["Ra", "2a", 0, 0, 0], ["Sr", "2d", 0, 0.5, 0.5], ["Sr", "4g", 0, 0.3325, 0], ["Sr", "4h", 0, 0.1643, 0.5], ["Te", "4i", 0.2596, 0, 0.7436], ["Te", "8j", 0.2416, 0.3275, 0.7431]], "relaxed_in": "r²SCAN+rVV10", "starting_structure": "a guess, made by putting other elements into another crystal's structure, with its cell estimated from like compounds, by learned potentials and a fit to DFT's volumes"}, "ground_state": {"method": "r²SCAN+rVV10", "program": "our DFT code", "energy_above_hull_meV_per_atom": 16, "magnetic_order": "none"}, "run_times": {"this_property": ["Our DFT code, r²SCAN+rVV10 single point with Bader charges (12 atoms, 100 k-points): 11 s on 16 vCPUs (AMD EPYC)."]}}